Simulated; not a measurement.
{"formula": "K3CoH6", "space_group": "Pnma", "property": "effective masses", "method": {"name": "r²SCAN without spin–orbit coupling or phonons, as the bare bands' conductivity masses, averaged over each edge's carriers at 300 K", "program": "The DFT code and BoltzTraP2 26.3.1"}, "notes": ["A carrier's mass is the harmonic mean over directions.", "The distance to the next band is the least at one k-point, among the states within 0.1 eV of the edge.", "Values are capped at 50 mₑ. A heavier mass is only rough, and the interpolation's noise can make it far too light.", "Coordinates of k are in the reciprocal axes of the conventional cell.", "The remaining notes are on the crystal's structure and ground state.", "The gap in r²SCAN is typically 20 to 30% too narrow, by our tests."], "caution": "Some of these results are doubtful; see the notes after them.", "structure": {"cell": {"a": 10.052, "b": 5.664, "c": 10.552}, "sites": [["K", "4c", 0.0505, 0.25, 0.1244], ["K", "4c", 0.2104, 0.25, 0.7504], ["K", "4c", 0.395, 0.25, 0.0375], ["Co", "4c", 0.2217, 0.25, 0.4005], ["H", "4c", 0.1407, 0.25, 0.5236], ["H", "4c", 0.3004, 0.25, 0.2721], ["H", "8d", 0.1243, 0.06, 0.3477], ["H", "8d", 0.1851, 0.5515, 0.9561]], "relaxed_in": "r²SCAN", "starting_structure": "a guess, made by putting other elements into another crystal's structure, and relaxing or resizing it with learned potentials"}, "values": {"electron_mass_mₑ": 1.1, "electron_masses_by_direction_mₑ": {"along b": 0.64, "along c": 1.4, "along a": 2.4}, "electron_density_of_states_mass_mₑ": 1.1, "effective_density_of_conduction_states_at_300_K_per_cm3": 2.8e+19, "conduction_bottom_at": "Γ", "distance_to_the_next_conduction_band_eV": 0.05, "hole_mass_mₑ": "over 50", "hole_masses_by_direction_mₑ": {"along b": "over 50", "along a": "over 50", "along c": "over 50"}, "hole_density_of_states_mass_mₑ": "over 50", "valence_top_at": "zone-boundary point k = (0.5, 0, 0.5)", "distance_to_the_next_valence_band_eV": 0.0}, "ground_state": {"method": "r²SCAN", "program": "dft", "energy_above_hull_meV_per_atom": 0, "magnetic_order": "none"}, "notes_on_the_results": {"notes": ["The valence band comes within 0.02 eV of its top at Γ too.", "Holes, whose edge lies at the zone-boundary point k = (0.5, 0, 0.5): 92 mₑ along b, 280 along a and 360 along c, with a harmonic mean of 170. Their band comes within 0.02 eV of that edge at Γ, where the gap counts as direct. Their density-of-states mass, with all bands and valleys, is 65 mₑ. Two bands meet at the edge, to within 5 meV.", "The gap of these bands, 2.46 eV, is well under HSE06's with spin–orbit coupling, 4.23, but HSE06 can overstate the gaps of such compounds, so either may be the nearer."], "on_the_method": {"known_error": "We have no test on bands as narrow as its holes', whose masses depend strongly on the functional, and whose real carriers often hop as small polarons."}}, "run_times": {"this_property": ["r²SCAN single point with band energies, 5 runs (40 atoms, 16 k-points): from 15 s (bands at 24 k-points) to 93 s (bands at 320 k-points) on 16 vCPUs (Intel Xeon), summing to 4.2 min.", "r²SCAN single point with band energies (40 atoms, 16 k-points, bands at 1 k-point): 24 s on 4 vCPUs (Intel Xeon).", "BoltzTraP2, band interpolation and Boltzmann transport (40 atoms, 16 bands, 377 irreducible k-points): 7 s on 4 vCPUs (AMD EPYC).", "Together these used 69 vCPU-minutes."]}}